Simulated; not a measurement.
{"material": "P2/c MgWO₄(010) on Pnma SrCaSi(100)", "family": "junctions of semiconductors and insulators", "design": {"substrate": "SrCaSi", "film": "MgWO4", "fit": 1}, "method": "One abrupt interface between two stoichiometric slabs in vacuum, at 0 K, with the film strained to the substrate. Indices are on the axes of each space group's standard setting. Each crystal was relaxed beforehand in r²SCAN+rVV10 in VASP. The learned potential PET-MAD ranked its faces and endings, and with D3 chose the arrangement, and but for magnetic metals and some other magnets set the film's thinning and inner displacements and each slab's far face, which DFT holds as they are. r²SCAN+rVV10 in our DFT code (PAW, 480 eV, dipole correction) relaxed up to 6 Å on each side of the interface, and the same atoms of each slab alone, for up to three pairs of endings. The values are those of the pair with the highest work of separation less the cost of its two cuts, which is the potential's less what the bare slabs gain in DFT. Band edges are those of the unstrained bulk crystals in HSE06, plus any spin–orbit shift from r²SCAN in VASP, lined up by the atoms' potentials in each slab's middle, and followed to the interface along any field there.", "check_against_measurements": {"summary": "The valence offsets were compared with published measurements on 103 pairs, whatever face was measured, and the conduction offsets on 40, many of them derived from measured gaps. They were 0.91 and 0.93 eV off (root mean square). Half of the valence offsets were within 0.38 eV, but 19 missed by over 1 eV, and the worst by 3.9 eV. Sorted afterwards, those with a face that is said to be made neutral by a partly filled plane, or with a warning of a field, did no better than predicting no change, and those with a gap of over 6 eV were about 1.2 eV off. The work and the dipole are unchecked. About a fifth of the library was added after this comparison: most of its magnets, ordered alloys and semimetals, every crystal of over 24 atoms, and those with Pr, Nd or a noble gas.", "properties": {"valence offset": {"bar": "missed, with a mean error in a change of 0.92 eV, against a bar of 0.35 and 1.76 for predicting no change", "least_change_taken_as_resolved": "0.95 eV"}, "conduction offset": {"bar": "missed, with a mean error in a change of 0.70 eV, against a bar of 0.35 and 1.42 for predicting no change", "least_change_taken_as_resolved": "0.95 eV"}}}, "warnings": ["Nothing tests how far the two crystals would react in time, or whether this interface could be grown. Other faces, endings or oxygen contents can give very different values."], "caution": "Some of these results are doubtful; see the notes after them.", "substrate": {"formula": "SrCaSi", "space_group": "Pnma", "lattice_lengths_A": [8.066, 4.911, 9.105], "face": "(100)", "cells_in_the_ending": 1, "outer_planes_before_relaxing": "Sr, Ca at 1.0 Å, Si₂ at 1.8 Å, Ca at 2.7 Å", "on_the_relaxed_bare_face": "each element's outermost atom lies at a depth of 0.0 Å for Sr, 0.6 Å for Ca and 1.3 Å for Si", "hse06_gap_eV": 0.84, "r2scan_rvv10_gap_without_spin_orbit_coupling_eV": 0.67, "spin_orbit_coupling_included": true, "bare_ionisation_energy_eV": 2.45, "bare_electron_affinity_eV": 1.61}, "film": {"formula": "MgWO4", "space_group": "P2/c", "lattice_lengths_A": [4.658, 5.651, 4.908], "face": "(010)", "cells_in_the_ending": 1, "outer_planes_before_relaxing": "MgO₂, W at 1.1 Å, O₂ at 1.5 Å, O₂ at 2.7 Å", "on_the_relaxed_bare_face": "each element's outermost atom lies at a depth of 0.0 Å for O, 0.5 Å for Mg and 1.1 Å for W", "note": "The lattice lengths are the unstrained crystal's, and the bare levels the strained film's.", "hse06_gap_eV": 4.81, "r2scan_rvv10_gap_without_spin_orbit_coupling_eV": 3.78, "spin_orbit_coupling_included": true, "bare_ionisation_energy_eV": 7.83, "bare_electron_affinity_eV": 3.02}, "fit": "2 cells of MgWO₄(010) on 1 of SrCaSi(100), with [001] along [010], in 44.7 Å² and 132 atoms; the film is strained by +0.1% and −2.3% in the plane and +1.3% along its normal", "values": {"valence_offset_eV": -4.36, "conduction_offset_eV": -0.39, "work_of_separation_J_per_m2": 0.93, "shortest_distance_across_A": 2.39, "interface_dipole_eV": 1.02, "alignment": "staggered (type II), with the lower conduction edge in MgWO₄ and the higher valence edge in SrCaSi"}, "standard_errors": {"valence_offset_eV": 0.2, "conduction_offset_eV": 0.2, "interface_dipole_eV": 0.2}, "definitions": {"valence_offset_eV": "The film's valence edge less the substrate's.", "conduction_offset_eV": "The film's conduction edge less the substrate's.", "work_of_separation_J_per_m2": "The energy to part the interface into two relaxed slabs, with the film still strained.", "shortest_distance_across_A": "The shortest distance between an atom of the substrate and one of the film.", "interface_dipole_eV": "How far joining raises the film's levels against the substrate's, from where a common vacuum level puts them.", "standard_errors": "Rough allowances for tied endings, a field in a slab, charge in r²SCAN's bands or a semimetal's gap on the k-mesh. They aren't statistical, and leave out the method's own error."}, "search": ["the learned potential PET-MAD, with D3's dispersion, relaxed 32 placings, and has a work of separation of 1.13 J/m² for this one", "SrCaSi ends, before relaxing and in one cell of its face, in Sr, Ca at 1.0 Å, Si₂ at 1.8 Å, Ca at 2.7 Å", "MgWO₄ ends, before relaxing and in one cell of its face, in MgO₂, W at 1.1 Å, O₂ at 1.5 Å, O₂ at 2.7 Å"], "other_endings": [], "bonding": "shortest distance across 2.39 Å (O–Ca, the film's atom first); contacts within 1.17 times their covalent radii and 0.7 Å of both atoms' shortest: O–Ca 4.5 per nm² at 2.39–2.65 Å, O–Sr 4.5 per nm² at 2.45–2.60 Å", "structure": {"cell_A": [[4.911, 0.0, 0.0], [0.0, 9.105, 0.0], [0.0, 0.0, 60.48]], "symbols": "Sr Ca Si Si Ca Sr Sr Ca Si Si Ca Sr Sr Ca Si Si Ca Sr Sr Ca Si Si Ca Sr Sr Ca Si Si Ca Sr Sr Ca Si Si Ca Sr O O Mg W O O O O W Mg O O O O Mg W O O O O W Mg O O O O Mg W O O O O W Mg O O O O Mg W O O O O W Mg O O O O Mg W O O O O W Mg O O O O Mg W O O O O W Mg O O O O Mg W O O O O W Mg O O O O Mg W O O O O W Mg O O", "substrate_atoms": 36, "positions_from_the_learned_potential_A": [[1.23, 7.4, 6.83], [1.22, 3.65, 7.46], [3.68, 5.57, 8.07], [1.23, 0.95, 8.65], [3.68, 8.55, 9.22], [3.68, 2.92, 10.18], [1.23, 6.2, 10.56], [1.23, 0.66, 11.64], [3.68, 8.14, 12.27], [1.23, 3.59, 12.54], [3.68, 5.23, 13.23], [3.68, 1.63, 14.25], [1.23, 7.47, 14.6], [1.23, 3.88, 15.61], [3.68, 5.52, 16.3], [1.23, 0.97, 16.58], [3.68, 8.43, 17.26], [3.68, 2.92, 18.28], [1.23, 6.19, 18.63], [1.23, 0.67, 19.65], [3.68, 8.14, 20.34], [1.23, 3.59, 20.61], [3.68, 5.23, 21.3], [3.68, 1.63, 22.32], [1.23, 7.47, 22.66], [1.23, 3.88, 23.68], [3.68, 5.52, 24.37], [1.23, 0.97, 24.64], [3.68, 8.42, 25.28], [3.69, 2.98, 26.45], [1.22, 6.12, 26.9], [1.23, 0.51, 27.66], [3.68, 8.03, 28.16], [1.23, 3.51, 28.95], [3.66, 5.5, 29.92], [3.7, 1.6, 30.03], [2.09, 0.19, 53.65], [0.31, 2.4, 53.65], [3.65, 8.12, 53.14], [1.2, 1.29, 52.57], [4.61, 0.27, 52.05], [2.7, 2.32, 52.05], [0.26, 2.31, 50.87], [2.13, 0.28, 50.87], [3.65, 1.3, 50.4], [1.2, 3.57, 49.57], [2.91, 2.47, 49.28], [4.4, 0.12, 49.28], [1.93, 0.13, 47.9], [0.47, 2.46, 47.91], [3.65, 8.12, 47.64], [1.2, 1.3, 46.76], [4.56, 0.28, 46.34], [2.75, 2.3, 46.34], [0.3, 2.31, 45.13], [2.1, 0.28, 45.12], [3.65, 1.29, 44.7], [1.2, 3.57, 43.82], [2.93, 2.46, 43.56], [4.38, 0.13, 43.56], [1.93, 0.13, 42.18], [0.47, 2.46, 42.18], [3.65, 8.12, 41.92], [1.2, 1.3, 41.04], [4.56, 0.28, 40.61], [2.75, 2.3, 40.61], [0.3, 2.31, 39.4], [2.1, 0.28, 39.4], [3.65, 1.29, 38.98], [1.2, 3.57, 38.1], [2.93, 2.46, 37.83], [4.38, 0.13, 37.84], [1.96, 0.13, 36.43], [0.47, 2.48, 36.43], [3.65, 8.11, 36.22], [1.27, 1.34, 35.34], [4.64, 0.28, 34.87], [2.83, 2.31, 34.92], [0.38, 2.35, 33.67], [2.21, 0.28, 33.71], [3.77, 1.29, 33.31], [1.19, 3.57, 32.25], [2.91, 2.4, 32.18], [4.6, 0.24, 32.07], [2.09, 4.75, 53.65], [0.31, 6.95, 53.65], [3.65, 3.57, 53.14], [1.2, 5.85, 52.57], [4.61, 4.83, 52.05], [2.7, 6.87, 52.05], [0.26, 6.87, 50.87], [2.13, 4.83, 50.87], [3.65, 5.85, 50.4], [1.2, 8.12, 49.57], [2.91, 7.02, 49.28], [4.4, 4.68, 49.28], [1.93, 4.68, 47.9], [0.47, 7.01, 47.91], [3.65, 3.57, 47.64], [1.2, 5.85, 46.76], [4.56, 4.83, 46.34], [2.75, 6.86, 46.34], [0.3, 6.86, 45.13], [2.1, 4.84, 45.12], [3.65, 5.85, 44.7], [1.2, 8.12, 43.82], [2.93, 7.01, 43.56], [4.38, 4.68, 43.56], [1.93, 4.68, 42.18], [0.47, 7.01, 42.18], [3.65, 3.57, 41.92], [1.2, 5.85, 41.04], [4.56, 4.83, 40.61], [2.75, 6.86, 40.61], [0.3, 6.86, 39.4], [2.1, 4.84, 39.4], [3.65, 5.85, 38.98], [1.2, 8.12, 38.1], [2.93, 7.01, 37.83], [4.38, 4.68, 37.84], [1.92, 4.67, 36.4], [0.44, 7.01, 36.4], [3.66, 3.58, 36.27], [1.13, 5.8, 35.29], [4.48, 4.83, 34.86], [2.66, 6.86, 34.8], [0.18, 6.85, 33.65], [2.02, 4.81, 33.61], [3.55, 5.85, 33.22], [1.22, 8.12, 32.68], [2.72, 6.91, 31.99], [4.39, 4.75, 32.04]], "relaxed_positions_A": [[1.23, 7.4, 6.83], [1.22, 3.65, 7.46], [3.68, 5.57, 8.07], [1.23, 0.95, 8.65], [3.68, 8.55, 9.22], [3.68, 2.92, 10.18], [1.23, 6.2, 10.56], [1.23, 0.66, 11.64], [3.68, 8.14, 12.27], [1.23, 3.59, 12.54], [3.68, 5.23, 13.23], [3.68, 1.63, 14.25], [1.23, 7.47, 14.6], [1.23, 3.88, 15.61], [3.68, 5.52, 16.3], [1.23, 0.97, 16.58], [3.68, 8.43, 17.26], [3.68, 2.92, 18.28], [1.23, 6.19, 18.63], [1.23, 0.67, 19.65], [3.68, 8.14, 20.34], [1.23, 3.59, 20.61], [3.68, 5.23, 21.3], [3.68, 1.63, 22.32], [1.23, 7.47, 22.66], [1.23, 3.88, 23.68], [3.68, 5.52, 24.37], [1.23, 0.97, 24.64], [3.68, 8.39, 25.29], [3.68, 2.96, 26.4], [1.22, 6.11, 26.92], [1.24, 0.52, 27.68], [3.69, 8.05, 28.22], [1.24, 3.51, 29.01], [3.63, 5.52, 29.89], [3.72, 1.62, 30.0], [2.08, 0.19, 53.63], [0.31, 2.39, 53.63], [3.65, 8.12, 53.12], [1.19, 1.29, 52.55], [4.6, 0.27, 52.03], [2.69, 2.31, 52.03], [0.25, 2.31, 50.85], [2.13, 0.28, 50.85], [3.65, 1.29, 50.38], [1.19, 3.57, 49.55], [2.9, 2.46, 49.26], [4.4, 0.12, 49.26], [1.92, 0.13, 47.89], [0.47, 2.46, 47.89], [3.65, 8.12, 47.62], [1.19, 1.29, 46.74], [4.55, 0.28, 46.32], [2.75, 2.3, 46.32], [0.29, 2.3, 45.11], [2.1, 0.28, 45.11], [3.65, 1.29, 44.69], [1.19, 3.56, 43.81], [2.92, 2.46, 43.54], [4.38, 0.13, 43.54], [1.92, 0.13, 42.16], [0.47, 2.46, 42.16], [3.65, 8.12, 41.9], [1.19, 1.29, 41.02], [4.55, 0.28, 40.6], [2.75, 2.3, 40.6], [0.29, 2.3, 39.38], [2.1, 0.28, 39.38], [3.65, 1.29, 38.96], [1.19, 3.56, 38.08], [2.92, 2.46, 37.82], [4.38, 0.13, 37.82], [1.95, 0.12, 36.42], [0.46, 2.47, 36.43], [3.64, 8.11, 36.15], [1.24, 1.32, 35.31], [4.61, 0.28, 34.87], [2.8, 2.29, 34.9], [0.35, 2.33, 33.65], [2.17, 0.25, 33.67], [3.72, 1.28, 33.28], [1.19, 3.57, 32.21], [2.9, 2.41, 32.16], [4.55, 0.24, 32.04], [2.08, 4.74, 53.63], [0.31, 6.94, 53.63], [3.65, 3.57, 53.12], [1.19, 5.84, 52.55], [4.6, 4.82, 52.03], [2.69, 6.87, 52.03], [0.25, 6.86, 50.85], [2.13, 4.83, 50.85], [3.65, 5.84, 50.38], [1.19, 8.12, 49.55], [2.9, 7.02, 49.26], [4.4, 4.67, 49.26], [1.92, 4.68, 47.89], [0.47, 7.01, 47.89], [3.65, 3.57, 47.62], [1.19, 5.84, 46.74], [4.55, 4.83, 46.32], [2.75, 6.85, 46.32], [0.29, 6.85, 45.11], [2.1, 4.83, 45.11], [3.65, 5.84, 44.69], [1.19, 8.12, 43.81], [2.92, 7.01, 43.54], [4.38, 4.68, 43.54], [1.92, 4.68, 42.16], [0.47, 7.01, 42.16], [3.65, 3.57, 41.9], [1.19, 5.84, 41.02], [4.55, 4.83, 40.6], [2.75, 6.85, 40.6], [0.29, 6.85, 39.38], [2.1, 4.83, 39.38], [3.65, 5.84, 38.96], [1.19, 8.12, 38.08], [2.92, 7.01, 37.82], [4.38, 4.68, 37.82], [1.92, 4.67, 36.4], [0.44, 7.0, 36.4], [3.66, 3.58, 36.19], [1.15, 5.81, 35.27], [4.51, 4.83, 34.84], [2.69, 6.85, 34.81], [0.21, 6.87, 33.62], [2.05, 4.8, 33.6], [3.58, 5.85, 33.19], [1.2, 8.12, 32.5], [2.75, 6.9, 31.97], [4.39, 4.75, 32.02]], "largest_force_eV_per_A": 0.05}, "notes_on_the_results": {"warnings": ["In r²SCAN's narrower gaps the two crystals' bands overlap, so charge that passes between them may make the offsets too small."]}, "run_times": ["structure search with the learned potential PET-MAD and D3 (132 atoms): 281 s on 16 vCPUs (AMD EPYC).", "r²SCAN+rVV10 potentials and edges of a bulk crystal in our DFT code, 2 runs (12 atoms): 5 to 6 s each on 16 vCPUs (AMD EPYC).", "HSE06 band edges of a bulk crystal in our DFT code, 2 runs (12 atoms): 9 to 13 s each on 16 vCPUs (AMD EPYC).", "r²SCAN+rVV10 relaxation of a slab in our DFT code, 3 runs (36 to 132 atoms): 28 to 423 s each on 16 vCPUs (AMD EPYC, Intel Xeon).", "r²SCAN+rVV10 single point of a slab in our DFT code, 3 runs (36 to 132 atoms): 38 to 196 s each on 16 vCPUs (AMD EPYC)."]}